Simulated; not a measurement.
{"formula": "KOsF8", "space_group": "P4/nmm", "property": "magnetic ordering temperature, exchange couplings and magnons", "method": {"name": "r²SCAN fit to collinear orders' energies, with a classical Monte Carlo", "program": "The DFT code and UppASD 6.0.2", "known_error": "On insulators in our tests, it came within a quarter of the measured ordering temperature for 8 of 17, and was mostly too high."}, "notes": ["The couplings are from the energies of collinear orders, with the relaxed crystal held. 14 runs were made, in cells of up to 40 atoms. The k-meshes have 24 to 45 points.", "The magnons are from linear spin-wave theory without anisotropy.", "The Curie–Weiss temperature is much rougher than an ordering temperature, and can have the wrong sign where couplings compete.", "A coupling's neighbours are the number of such pairs that an atom of its first site has, on average.", "With the same couplings, quantum spins S would have mean-field and Curie–Weiss temperatures (S + 1)/S times as large as these classical ones.", "The values leave out spin–orbit coupling.", "The remaining notes are on the crystal's structure and ground state.", "The magnetic orders were compared without spin–orbit coupling, which is strong on Os, and can change which is lowest.", "r²SCAN can choose the wrong magnetic order, or give one to a crystal that really has none."], "caution": "Some of these results are doubtful; see the notes after them.", "structure": {"origin_choice": 2, "cell": {"a": 7.34, "c": 4.931}, "sites": [["K", "2a", 0.75, 0.25, 0], ["Os", "2c", 0.25, 0.25, 0.3884], ["F", "8i", 0.25, 0.0303, 0.5896], ["F", "8j", 0.0955, 0.0955, 0.1787]], "relaxed_in": "r²SCAN", "starting_structure": "a guess, made by putting other elements into another crystal's structure, and relaxing or resizing it with learned potentials"}, "values": {"neel_temperature_K": 5.4, "mean_field_temperature_K": 12, "curie_weiss_temperature_K": -9.1, "model_keeps_the_order": true, "magnon_bandwidth_meV": 6.8, "fastest_magnon_speed_km_per_s": 4.1, "slowest_magnon_speed_km_per_s": 1.2, "mean_spins_with_what_they_induce_μB": {"Os": 1.0}, "chief_couplings": [{"pair": "Os–Os", "distance_Å": 4.93, "neighbours": 2, "spins": "opposed", "J_meV": -1.33}, {"pair": "Os–Os", "distance_Å": 5.31, "neighbours": 4, "spins": "parallel", "J_meV": 0.09}, {"pair": "Os–Os", "distance_Å": 6.45, "neighbours": 4, "spins": "opposed", "J_meV": -0.02}]}, "ground_state": {"method": "r²SCAN", "program": "dft", "energy_above_hull_meV_per_atom": 0, "magnetic_order": "antiferromagnetic"}, "notes_on_the_results": {"notes": ["They are fitted to E = −Σ J e·e over pairs of unit vectors, so a positive J favours parallel spins. There are 5 couplings, out to 8.8 Å, which take in those of longer bonds. Of the couplings, 2 are too small to tell from none, and taken as none. The fit has no separate term for one bond within that reach, at 7.96 Å, so its coupling is either missing or taken in by others. The fit misses the energies by 0.00 meV per spin, where those energies span 3.0 meV per spin.", "All of one atom's couplings add up to: Os +3.07 meV. In such a sum each counts as positive where it favours this order. In the model, parallel spins lie 2.7 meV per spin above this order, with the structure held.", "In the model this order is stable against every small turn, so no spiral, canting or other order lies lower.", "The remaining notes are on the crystal's structure and ground state.", "Without a U, the gap in r²SCAN of a compound with moments on an open d shell can be several times too narrow."]}, "run_times": {"this_property": ["r²SCAN single point, 11 runs (40 atoms, spin-polarised): from 6 s to 26 s (both of those: 24 k-points) on 16 vCPUs, summing to 2.5 min.", "r²SCAN single point, 3 runs (spin-polarised): from 14 s (20 atoms, 45 k-points) to 32 s (40 atoms, 24 k-points) on 4 vCPUs (Intel Xeon), summing to 70 s.", "UppASD, classical Heisenberg Monte Carlo temperature scan with the model's ground state and spin waves (4 spins and 20 couplings per cell, supercells of some thousands of spins): 23 s on 16 vCPUs (AMD EPYC).", "Together these used 51 vCPU-minutes."]}}